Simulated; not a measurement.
{"formula": "CmAsS", "space_group": "P2_1/m", "property": "magnetic ground state among collinear orders", "method": {"name": "r²SCAN", "program": "dft", "known_error": "On compounds of Ce, Yb and the actinides in our tests, it told rightly whether a magnet has a net moment or is an antiferromagnet in 29 of 41, and gave moments to 30 of 43 that have no magnetic order."}, "notes": ["The moments are spins alone, and a site's is that within a sphere whose radius is about 0.4 of its atom's shortest bond.", "The values with spin–orbit coupling rest on a further run, with no atom moved and the spins started along c. All the others leave it out.", "Nearly all the compounds of Cm from which the hull is built are copies of like elements' compounds, so a missing competing phase is likelier than usual.", "r²SCAN can choose the wrong magnetic order in a metal."], "caution": "Some of these results are doubtful; see the notes after them.", "values": {"magnetic_order": "antiferromagnetic", "kind_of_order_is_decided_in_this_method": true, "net_moment_μB_per_formula_unit": 0.0, "site_moments_μB": {"Cm": [6.72, -6.72]}, "with_spin_orbit": {"sizes_of_spin_moments_μB": {"Cm": 6.55}}, "without_it_on_the_same_k_points": {"sizes_of_spin_moments_μB": {"Cm": 6.72}}, "list_of_orders_from_another_structure_or_filling": [{"order": "the ground state's order (spins opposed in half of the Cm–Cm pairs at 3.88 Å, half at 4.55 Å, all at 5.49 Å and half at 5.72 Å)", "energy_meV_per_magnetic_atom": -11.9}, {"order": "spins opposed in none of the Cm–Cm pairs at 3.88 Å, all at 4.55 Å, none at 5.49 Å and all at 5.72 Å", "energy_meV_per_magnetic_atom": -9.9}, {"order": "spins opposed in all of the Cm–Cm pairs at 3.88 Å, half at 4.55 Å, none at 5.49 Å and half at 5.72 Å", "energy_meV_per_magnetic_atom": -6.8}, {"order": "spins opposed in none of the Cm–Cm pairs at 3.88 Å, none at 4.55 Å, none at 5.49 Å and all at 5.72 Å", "energy_meV_per_magnetic_atom": -4.6}, {"order": "parallel spins", "energy_meV_per_magnetic_atom": 0}]}, "structure": {"cell": {"a": 3.933, "b": 3.87, "c": 8.616, "beta": 90.79}, "sites": [["Cm", "2e", 0.2421, 0.25, 0.2917], ["As", "2e", 0.7097, 0.25, 0.0034], ["S", "2e", 0.2529, 0.25, 0.6267]], "relaxed_in": "r²SCAN", "starting_structure": "a guess, made by putting other elements into another crystal's structure, with its cell estimated from like compounds, by learned potentials and a fit to DFT's volumes"}, "ground_state": {"method": "r²SCAN", "program": "dft", "energy_above_hull_meV_per_atom": 0}, "notes_on_the_results": {"notes": ["By their coarse meshes of k-points, the list's energies can be several meV off.", "The runs in the list of orders had another structure, spin state or filling of the orbitals than the ground state, so their energies don't measure the coupling of its spins.", "The crystal's relaxation began in space group P4/nmm with 6 atoms in the primitive cell, and didn't keep that symmetry.", "Spins are parallel out to 3.87 Å, and opposed in all of the Cm–Cm pairs at 3.93 Å and in half at 4.53 Å. The spins form (100) layers 2.0 Å apart, two up and two down. The pairs that S bridges at over 140° are Cm–S–Cm at 5.52 Å (151°), all opposed.", "This is the lowest state found from six collinear starts. The list's distances and energies, per Cm, are from rougher runs with fewer k-points, on the structure to which parallel spins first relaxed. With the two compared states relaxed and with the full k-points, this state lies 14.3 meV per Cm below parallel spins. The list leaves out further states, from −4.0 up.", "Parallel spins gain 38 meV per Cm by a distortion that changes the crystal's symmetry, to which an opposed order led, and the comparison allows for that.", "The ground state's bands, in r²SCAN, touch or overlap only slightly, and that functional can close a real gap."]}}